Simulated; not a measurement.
{"material": "Fm-3m ThN(111) on P2₁/c As₂S₃(010)", "family": "metals on semiconductors and insulators", "design": {"substrate": "As2S3", "film": "ThN", "fit": 1}, "method": "One abrupt interface between two stoichiometric slabs in vacuum, at 0 K, with the film strained to the substrate. Indices are on the axes of each space group's standard setting. Each crystal was relaxed beforehand in r²SCAN+rVV10 in VASP. The learned potential PET-MAD ranked its faces and endings, and with D3 chose the arrangement, and but for magnetic metals and some other magnets set the film's thinning and inner displacements and each slab's far face, which DFT holds as they are. r²SCAN+rVV10 in our DFT code (PAW, 480 eV, dipole correction) relaxed up to 6 Å on each side of the interface, and the same atoms of each slab alone, for up to three pairs of endings. The values are those of the pair with the highest work of separation less the cost of its two cuts, which is the potential's less what the bare slabs gain in DFT. Band edges are those of the unstrained bulk crystals in HSE06, plus any spin–orbit shift from r²SCAN in VASP, lined up by the atoms' potentials in each slab's middle, and followed to the interface along any field there.", "check_against_measurements": {"summary": "The barriers were compared with published measurements on 249 pairs, whatever face was measured and with a pair's two barriers related by its measured gap, and were 0.45 eV off for electrons and 0.53 for holes (root mean square), with the largest misses on wide gaps. Their differences between two substrates under one metal beat predicting none, though for electrons only narrowly without the gaps of over 5 eV, but those between two metals on one substrate didn't: they were 0.44 eV off against 0.38, though 70% of those measured at 0.2 eV or more had the right sign. The works were compared with those of 62 pairs, mostly from liquid drops on ceramics or glass and then raised by 28% (the median by which the solid metals' calculated surface energies exceed their liquids' measured surface tensions), and were 0.76 J/m² too high on average, most of all on nitrides, SiC and diamond, and their differences were worse than predicting none (1.04 against 0.54 J/m²). The dipole is unchecked. Where two metals' barriers were calculated to differ by 0.65 eV or more, the measured difference was typically a third of that, so a ranking of metals is the calculation's, and may not hold in real contacts. The 25 electron barriers that were calculated at 0.6 eV or less, with 1.5 eV or more for holes, were 0.5 eV too low on average. About a fifth of the library was added after this comparison: most of its magnets, ordered alloys and semimetals, every crystal of over 24 atoms, and those with Pr, Nd or a noble gas. Eleven electron barriers with those metals, seven of them Cr's, were then 0.77 eV off, or 0.43 without Cr on BN, which was 2.2 eV too low. Three more were stopped unfinished.", "properties": {"electron barrier": {"bar": "missed, with an error in a change of substrate of 0.63 eV, against a bar of 0.40 and 1.31 for predicting no change", "least_change_taken_as_resolved": "0.65 eV"}, "hole barrier": {"bar": "missed, with an error in a change of substrate of 0.80 eV, against a bar of 0.40 and 1.71 for predicting no change", "least_change_taken_as_resolved": "0.8 eV"}}, "failed": {"a barrier's change between two metals on one substrate": "an error of 0.44 eV, against a bar of 0.40 and 0.38 for predicting no change", "work of separation": "an error in a change of 1.04 J/m², against a bar of 0.45 and 0.54 for predicting no change"}}, "known_limit": "Against measurements of liquid metals on crystals with a gap, this method's works of separation did worse than predicting no change. They are those of ideal, clean faces, and can be many times the measured ones, above all on diamond, SiC and nitrides.", "warnings": ["Nothing tests how far the two crystals would react in time, or whether this interface could be grown. Other faces, endings or oxygen contents can give very different values."], "substrate": {"formula": "As2S3", "space_group": "P2_1/c", "lattice_lengths_A": [4.258, 9.609, 12.206], "face": "(010)", "cells_in_the_ending": 1, "outer_planes_before_relaxing": "S₂, As₂S at 0.9 Å, As₂S at 2.0 Å, S₂ at 2.7 Å", "on_the_relaxed_bare_face": "each element's outermost atom lies at a depth of 0.0 Å for S and 0.7 Å for As", "hse06_gap_eV": 2.7, "r2scan_rvv10_gap_without_spin_orbit_coupling_eV": 2.06, "spin_orbit_coupling_included": true, "bare_ionisation_energy_eV": 6.29, "bare_electron_affinity_eV": 3.59}, "film": {"formula": "ThN", "space_group": "Fm-3m", "lattice_lengths_A": [5.16, 5.16, 5.16], "face": "(111)", "cells_in_the_ending": 1, "outer_planes_before_relaxing": "N, Th at 1.5 Å, N at 3.0 Å", "on_the_relaxed_bare_face": "each element's outermost atom lies at a depth of 0.0 Å for N and 0.6 Å for Th", "note": "The lattice lengths are the unstrained crystal's, and the bare levels the strained film's.", "bare_work_function_eV": 3.86}, "fit": "12 cells of ThN(111) on 3 of As₂S₃(010), with [01-1] along [101], in 146.5 Å² and 216 atoms; the film is strained by +4.8% and +1.0% in the plane and −2.9% along its normal", "values": {"electron_barrier_eV": 0.4, "hole_barrier_eV": 2.31, "work_of_separation_J_per_m2": 0.4, "shortest_distance_across_A": 2.81, "interface_dipole_eV": -0.13}, "standard_errors": {}, "definitions": {"electron_barrier_eV": "The substrate's conduction edge less the Fermi level.", "hole_barrier_eV": "The Fermi level less the substrate's valence edge.", "work_of_separation_J_per_m2": "The energy to part the interface into two relaxed slabs, with the film still strained.", "shortest_distance_across_A": "The shortest distance between an atom of the substrate and one of the film.", "interface_dipole_eV": "How far joining raises the film's levels against the substrate's, from where a common vacuum level puts them."}, "search": ["the learned potential PET-MAD, with D3's dispersion, relaxed 32 placings of 2 pairs of endings, and has a work of separation of 0.42 J/m² for this one", "As₂S₃ ends, before relaxing and in one cell of its face, in S₂, As₂S at 0.9 Å, As₂S at 2.0 Å, S₂ at 2.7 Å", "ThN ends, before relaxing and in one cell of its face, in N, Th at 1.5 Å, N at 3.0 Å"], "other_endings": [], "bonding": "shortest distance across 2.81 Å (N–S, the film's atom first); contacts within 1.17 times their covalent radii and 0.7 Å of both atoms' shortest: Th–S 4.1 per nm² at 3.14–3.59 Å, Th–As 1.4 per nm² at 3.48–3.50 Å", "structure": {"cell_A": [[-0.088, 11.472, 0.0], [-12.773, 0.0, 0.0], [0.0, 0.0, 43.2]], "symbols": "S S As As S S As As S S S S As As S S As As S S S S As As S S As As S S S S As As S S As As S S S S As As S S As As S S S S As As S S As As S S S S As As S S As As S S S S As As S S As As S S S S As As S S As As S S S S As As S S As As S S S S As As S S As As S S S S As As S S As As S S Th N Th N Th N Th N Th N Th N Th N Th N Th N Th N Th N Th N Th N Th N Th N Th N Th N Th N Th N Th N Th N Th N Th N Th N Th N Th N Th N Th N Th N Th N Th N Th N Th N Th N Th N Th N Th N Th N Th N Th N Th N Th N Th N Th N Th N Th N Th N Th N", "substrate_atoms": 120, "positions_from_the_learned_potential_A": [[-8.41, 9.72, 7.08], [-8.36, 4.65, 7.17], [-6.92, 11.31, 7.75], [-6.85, 3.08, 7.85], [-6.05, 7.18, 8.08], [-8.14, 1.44, 8.8], [-4.77, 8.82, 9.05], [-4.75, 5.61, 9.11], [-6.29, 10.38, 9.7], [-6.23, 4.01, 9.83], [-6.49, 7.48, 11.88], [-6.44, 1.14, 12.06], [-7.96, 5.89, 12.61], [-7.95, 2.69, 12.74], [-4.59, 10.07, 12.88], [-6.67, 4.33, 13.72], [-5.86, 8.43, 13.86], [-5.79, 0.15, 13.98], [-4.35, 6.88, 14.53], [-4.32, 1.75, 14.71], [-8.54, 9.72, 16.69], [-8.51, 4.6, 16.87], [-7.07, 11.32, 17.42], [-7.0, 3.04, 17.54], [-6.19, 7.14, 17.68], [-8.27, 1.4, 18.52], [-4.92, 8.78, 18.66], [-4.9, 5.58, 18.79], [-6.43, 10.33, 19.34], [-6.37, 3.99, 19.52], [-6.59, 7.46, 21.45], [-6.43, 1.12, 21.63], [-8.12, 5.88, 22.07], [-8.05, 2.64, 22.1], [-4.78, 10.02, 22.64], [-6.91, 4.31, 23.19], [-6.24, 8.47, 23.46], [-6.12, 0.06, 23.59], [-4.82, 6.93, 24.39], [-4.64, 1.59, 24.56], [-4.15, 9.72, 7.08], [-4.1, 4.65, 7.17], [-2.66, 11.31, 7.75], [-2.59, 3.08, 7.85], [-1.79, 7.18, 8.08], [-3.88, 1.44, 8.8], [-0.51, 8.82, 9.05], [-0.49, 5.61, 9.11], [-2.03, 10.38, 9.7], [-1.97, 4.01, 9.83], [-2.23, 7.48, 11.88], [-2.18, 1.14, 12.06], [-3.71, 5.89, 12.61], [-3.69, 2.69, 12.74], [-0.33, 10.07, 12.88], [-2.42, 4.33, 13.72], [-1.6, 8.43, 13.86], [-1.53, 0.15, 13.98], [-0.09, 6.88, 14.53], [-0.06, 1.75, 14.71], [-4.29, 9.72, 16.69], [-4.25, 4.6, 16.87], [-2.81, 11.32, 17.42], [-2.74, 3.04, 17.54], [-1.93, 7.14, 17.68], [-4.01, 1.4, 18.52], [-0.66, 8.78, 18.66], [-0.64, 5.58, 18.79], [-2.17, 10.33, 19.34], [-2.11, 3.99, 19.52], [-2.48, 7.42, 21.91], [-2.43, 1.1, 21.98], [-3.95, 5.84, 22.59], [-3.91, 2.67, 22.67], [-0.57, 10.0, 22.91], [-2.7, 4.3, 23.81], [-1.72, 8.27, 23.88], [-1.66, 0.23, 23.92], [-0.1, 6.7, 24.25], [-0.1, 1.86, 24.31], [-12.67, 9.72, 7.08], [-12.62, 4.65, 7.17], [-11.18, 11.31, 7.75], [-11.11, 3.08, 7.85], [-10.3, 7.18, 8.08], [-12.4, 1.44, 8.8], [-9.02, 8.82, 9.05], [-9.0, 5.61, 9.11], [-10.54, 10.38, 9.7], [-10.49, 4.01, 9.83], [-10.75, 7.48, 11.88], [-10.69, 1.14, 12.06], [-12.22, 5.89, 12.61], [-12.2, 2.69, 12.74], [-8.85, 10.07, 12.88], [-10.93, 4.33, 13.72], [-10.12, 8.43, 13.86], [-10.05, 0.15, 13.98], [-8.61, 6.88, 14.53], [-8.58, 1.75, 14.71], [-12.8, 9.72, 16.69], [-12.77, 4.6, 16.87], [-11.33, 11.32, 17.42], [-11.26, 3.04, 17.54], [-10.45, 7.14, 17.68], [-12.53, 1.4, 18.52], [-9.17, 8.78, 18.66], [-9.15, 5.58, 18.79], [-10.68, 10.33, 19.34], [-10.63, 3.99, 19.52], [-11.02, 7.5, 21.48], [-10.96, 1.04, 21.6], [-12.36, 5.82, 22.21], [-12.35, 2.69, 22.24], [-9.04, 10.05, 22.47], [-10.99, 4.28, 23.2], [-10.32, 8.42, 23.45], [-10.23, 0.17, 23.56], [-8.84, 6.79, 24.04], [-8.75, 1.82, 24.11], [-12.08, 9.91, 36.12], [-9.97, 9.91, 34.86], [-10.96, 0.34, 33.38], [-12.09, 9.9, 31.92], [-9.98, 9.91, 30.52], [-10.93, 0.29, 29.32], [-12.19, 9.94, 27.47], [-10.05, 9.92, 26.71], [-5.69, 9.91, 36.12], [-3.58, 9.91, 34.86], [-4.57, 0.34, 33.38], [-5.7, 9.9, 31.92], [-3.59, 9.91, 30.55], [-4.6, 0.18, 29.37], [-5.83, 9.93, 27.54], [-3.72, 9.91, 26.71], [-8.87, 8.0, 36.12], [-6.76, 8.0, 34.86], [-7.84, 9.9, 33.38], [-8.88, 7.99, 31.92], [-6.77, 7.99, 30.5], [-7.85, 9.89, 29.32], [-9.01, 8.06, 27.45], [-6.84, 8.04, 26.83], [-12.05, 6.09, 36.12], [-9.94, 6.08, 34.86], [-11.02, 7.99, 33.38], [-12.06, 6.08, 31.92], [-9.95, 6.09, 30.45], [-11.02, 8.04, 29.31], [-12.23, 6.17, 27.36], [-10.04, 6.13, 26.89], [-2.49, 8.0, 36.12], [-0.38, 8.0, 34.86], [-1.45, 9.9, 33.38], [-2.49, 7.99, 31.92], [-0.38, 7.99, 30.49], [-1.48, 9.92, 29.26], [-2.65, 8.09, 27.48], [-0.5, 8.09, 26.81], [-5.67, 6.09, 36.12], [-3.55, 6.08, 34.86], [-4.63, 7.99, 33.38], [-5.67, 6.08, 31.92], [-3.56, 6.09, 30.46], [-4.63, 8.05, 29.33], [-5.84, 6.11, 27.41], [-3.63, 6.13, 26.98], [-8.84, 4.17, 36.12], [-6.73, 4.17, 34.86], [-7.81, 6.08, 33.38], [-8.85, 4.17, 31.92], [-6.74, 4.17, 30.48], [-7.78, 6.09, 29.32], [-9.02, 4.2, 27.39], [-6.85, 4.21, 26.76], [-12.02, 2.26, 36.12], [-9.91, 2.26, 34.86], [-10.99, 4.17, 33.38], [-12.03, 2.26, 31.92], [-9.91, 2.25, 30.45], [-10.92, 4.16, 29.35], [-12.19, 2.25, 27.41], [-10.01, 2.24, 26.9], [-2.46, 4.17, 36.12], [-0.35, 4.17, 34.86], [-1.43, 6.08, 33.38], [-2.46, 4.17, 31.92], [-0.34, 4.17, 30.47], [-1.37, 6.08, 29.3], [-2.55, 4.25, 27.37], [-0.4, 4.19, 26.82], [-5.64, 2.26, 36.12], [-3.52, 2.26, 34.86], [-4.6, 4.17, 33.38], [-5.64, 2.26, 31.92], [-3.55, 2.27, 30.27], [-4.65, 4.29, 29.41], [-5.87, 2.29, 27.36], [-3.61, 2.28, 27.6], [-8.81, 0.35, 36.12], [-6.7, 0.35, 34.86], [-7.78, 2.26, 33.38], [-8.82, 0.34, 31.92], [-6.7, 0.35, 30.5], [-7.73, 2.24, 29.29], [-8.95, 0.33, 27.45], [-6.78, 0.32, 26.82], [-2.43, 0.35, 36.12], [-0.32, 0.35, 34.86], [-1.4, 2.26, 33.38], [-2.43, 0.34, 31.92], [-0.33, 0.36, 30.5], [-1.25, 2.25, 29.39], [-2.59, 0.27, 27.42], [-0.44, 0.32, 26.81]], "relaxed_positions_A": [[-8.41, 9.72, 7.08], [-8.36, 4.65, 7.17], [-6.92, 11.31, 7.75], [-6.85, 3.08, 7.85], [-6.05, 7.18, 8.08], [-8.14, 1.44, 8.8], [-4.77, 8.82, 9.05], [-4.75, 5.61, 9.11], [-6.29, 10.38, 9.7], [-6.23, 4.01, 9.83], [-6.49, 7.48, 11.88], [-6.44, 1.14, 12.06], [-7.96, 5.89, 12.61], [-7.95, 2.69, 12.74], [-4.59, 10.07, 12.88], [-6.67, 4.33, 13.72], [-5.86, 8.43, 13.86], [-5.79, 0.15, 13.98], [-4.35, 6.88, 14.53], [-4.32, 1.75, 14.71], [-8.54, 9.72, 16.69], [-8.51, 4.6, 16.87], [-7.07, 11.32, 17.42], [-7.0, 3.04, 17.54], [-6.19, 7.14, 17.68], [-8.27, 1.4, 18.52], [-4.92, 8.78, 18.66], [-4.9, 5.58, 18.79], [-6.43, 10.33, 19.34], [-6.37, 3.99, 19.52], [-6.64, 7.49, 21.45], [-6.56, 1.12, 21.55], [-8.15, 5.9, 22.08], [-8.12, 2.65, 22.1], [-4.82, 10.04, 22.71], [-6.93, 4.31, 23.16], [-6.25, 8.44, 23.49], [-6.19, 0.13, 23.56], [-4.82, 6.91, 24.37], [-4.75, 1.65, 24.44], [-4.15, 9.72, 7.08], [-4.1, 4.65, 7.17], [-2.66, 11.31, 7.75], [-2.59, 3.08, 7.85], [-1.79, 7.18, 8.08], [-3.88, 1.44, 8.8], [-0.51, 8.82, 9.05], [-0.49, 5.61, 9.11], [-2.03, 10.38, 9.7], [-1.97, 4.01, 9.83], [-2.23, 7.48, 11.88], [-2.18, 1.14, 12.06], [-3.71, 5.89, 12.61], [-3.69, 2.69, 12.74], [-0.33, 10.07, 12.88], [-2.42, 4.33, 13.72], [-1.6, 8.43, 13.86], [-1.53, 0.15, 13.98], [-0.09, 6.88, 14.53], [-0.06, 1.75, 14.71], [-4.29, 9.72, 16.69], [-4.25, 4.6, 16.87], [-2.81, 11.32, 17.42], [-2.74, 3.04, 17.54], [-1.93, 7.14, 17.68], [-4.01, 1.4, 18.52], [-0.66, 8.78, 18.66], [-0.64, 5.58, 18.79], [-2.17, 10.33, 19.34], [-2.11, 3.99, 19.52], [-2.43, 7.5, 22.0], [-2.38, 1.06, 22.05], [-3.93, 5.89, 22.54], [-3.91, 2.66, 22.56], [-0.56, 10.03, 23.15], [-2.74, 4.3, 23.71], [-1.7, 8.26, 24.05], [-1.66, 0.29, 24.08], [-0.08, 6.69, 24.32], [-0.08, 1.9, 24.37], [-12.67, 9.72, 7.08], [-12.62, 4.65, 7.17], [-11.18, 11.31, 7.75], [-11.11, 3.08, 7.85], [-10.3, 7.18, 8.08], [-12.4, 1.44, 8.8], [-9.02, 8.82, 9.05], [-9.0, 5.61, 9.11], [-10.54, 10.38, 9.7], [-10.49, 4.01, 9.83], [-10.75, 7.48, 11.88], [-10.69, 1.14, 12.06], [-12.22, 5.89, 12.61], [-12.2, 2.69, 12.74], [-8.85, 10.07, 12.88], [-10.93, 4.33, 13.72], [-10.12, 8.43, 13.86], [-10.05, 0.15, 13.98], [-8.61, 6.88, 14.53], [-8.58, 1.75, 14.71], [-12.8, 9.72, 16.69], [-12.77, 4.6, 16.87], [-11.33, 11.32, 17.42], [-11.26, 3.04, 17.54], [-10.45, 7.14, 17.68], [-12.53, 1.4, 18.52], [-9.17, 8.78, 18.66], [-9.15, 5.58, 18.79], [-10.68, 10.33, 19.34], [-10.63, 3.99, 19.52], [-11.07, 7.54, 21.52], [-11.02, 1.05, 21.63], [-12.42, 5.85, 22.24], [-12.42, 2.7, 22.28], [-9.13, 10.06, 22.52], [-11.03, 4.3, 23.19], [-10.36, 8.41, 23.52], [-10.29, 0.21, 23.61], [-8.86, 6.78, 24.06], [-8.79, 1.85, 24.12], [-12.05, 9.95, 36.13], [-9.93, 9.95, 34.86], [-10.92, 0.39, 33.38], [-12.05, 9.95, 31.92], [-9.93, 9.95, 30.52], [-10.9, 0.34, 29.23], [-12.1, 9.97, 27.39], [-9.93, 9.96, 26.67], [-5.66, 9.95, 36.13], [-3.55, 9.95, 34.86], [-4.54, 0.39, 33.38], [-5.66, 9.95, 31.92], [-3.54, 9.95, 30.54], [-4.52, 0.34, 29.29], [-5.75, 9.97, 27.44], [-3.61, 9.97, 26.75], [-8.84, 8.04, 36.13], [-6.73, 8.04, 34.86], [-7.81, 9.95, 33.38], [-8.84, 8.04, 31.92], [-6.72, 8.04, 30.51], [-7.79, 9.94, 29.22], [-8.91, 8.07, 27.39], [-6.74, 8.07, 26.73], [-12.02, 6.13, 36.13], [-9.91, 6.13, 34.86], [-10.98, 8.04, 33.38], [-12.02, 6.12, 31.92], [-9.9, 6.14, 30.48], [-10.97, 8.07, 29.21], [-12.13, 6.2, 27.37], [-9.95, 6.15, 26.85], [-2.45, 8.04, 36.13], [-0.34, 8.04, 34.86], [-1.42, 9.95, 33.38], [-2.46, 8.04, 31.92], [-0.32, 8.05, 30.51], [-1.41, 9.94, 29.22], [-2.56, 8.11, 27.45], [-0.41, 8.12, 26.71], [-5.63, 6.13, 36.13], [-3.52, 6.13, 34.86], [-4.6, 8.04, 33.38], [-5.63, 6.12, 31.92], [-3.52, 6.14, 30.47], [-4.59, 8.07, 29.27], [-5.74, 6.15, 27.36], [-3.52, 6.15, 26.96], [-8.81, 4.22, 36.13], [-6.7, 4.22, 34.86], [-7.78, 6.13, 33.38], [-8.81, 4.21, 31.92], [-6.7, 4.22, 30.48], [-7.74, 6.14, 29.24], [-8.92, 4.23, 27.4], [-6.75, 4.23, 26.79], [-11.99, 2.31, 36.13], [-9.88, 2.31, 34.86], [-10.95, 4.21, 33.38], [-11.99, 2.3, 31.92], [-9.87, 2.29, 30.48], [-10.89, 4.21, 29.32], [-12.1, 2.28, 27.39], [-9.93, 2.29, 26.88], [-2.42, 4.22, 36.13], [-0.31, 4.22, 34.86], [-1.39, 6.13, 33.38], [-2.43, 4.21, 31.92], [-0.29, 4.22, 30.47], [-1.33, 6.15, 29.3], [-2.47, 4.25, 27.43], [-0.29, 4.23, 26.91], [-5.6, 2.31, 36.13], [-3.49, 2.31, 34.86], [-4.57, 4.21, 33.38], [-5.6, 2.3, 31.92], [-3.49, 2.3, 30.46], [-4.56, 4.22, 29.33], [-5.7, 2.33, 27.38], [-3.48, 2.32, 27.03], [-8.78, 0.39, 36.13], [-6.67, 0.39, 34.86], [-7.75, 2.3, 33.38], [-8.78, 0.39, 31.92], [-6.66, 0.38, 30.51], [-7.7, 2.28, 29.25], [-8.85, 0.39, 27.4], [-6.68, 0.39, 26.75], [-2.39, 0.39, 36.13], [-0.28, 0.39, 34.86], [-1.36, 2.3, 33.38], [-2.4, 0.39, 31.92], [-0.26, 0.38, 30.52], [-1.29, 2.27, 29.32], [-2.5, 0.36, 27.46], [-0.35, 0.34, 26.74]], "largest_force_eV_per_A": 0.063}, "run_times": ["structure search with the learned potential PET-MAD and D3 (216 atoms): 702 s on 16 vCPUs (Intel Xeon).", "r²SCAN+rVV10 potentials and edges of a bulk crystal in our DFT code (20 atoms): 8 s on 16 vCPUs (AMD EPYC).", "HSE06 band edges of a bulk crystal in our DFT code (20 atoms): 20 s on 16 vCPUs (AMD EPYC).", "r²SCAN+rVV10 relaxation of a slab in our DFT code, 3 runs (120 to 216 atoms): 132 to 3,761 s each on 16 vCPUs (Intel Xeon).", "r²SCAN+rVV10 single point of a slab in our DFT code (216 atoms): 948 s on 60 vCPUs (AMD EPYC).", "r²SCAN+rVV10 single point of a slab in our DFT code (120 atoms): 180 s on 16 vCPUs (Intel Xeon).", "r²SCAN+rVV10 relaxation of a slab in our DFT code (96 atoms): 559 s on 16 vCPUs (Intel Xeon).", "r²SCAN+rVV10 single point of a slab in our DFT code (96 atoms): 608 s on 16 vCPUs (Intel Xeon)."]}